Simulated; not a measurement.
{"material": "P6₃/mmc Zr₃Al₃C₅(0001) on I-42d AgAlS₂(101)", "family": "metals on semiconductors and insulators", "design": {"substrate": "AgAlS2", "film": "Zr3Al3C5", "fit": 1}, "method": "One abrupt interface between two stoichiometric slabs in vacuum, at 0 K, with the film strained to the substrate. Indices are on the axes of each space group's standard setting. Each crystal was relaxed beforehand in r²SCAN+rVV10 in VASP. The learned potential PET-MAD ranked its faces and endings, and with D3 chose the arrangement, and but for magnetic metals and some other magnets set the film's thinning and inner displacements and each slab's far face, which DFT holds as they are. r²SCAN+rVV10 in our DFT code (PAW, 480 eV, dipole correction) relaxed up to 6 Å on each side of the interface, and the same atoms of each slab alone, for up to three pairs of endings. The values are those of the pair with the highest work of separation less the cost of its two cuts, which is the potential's less what the bare slabs gain in DFT. Band edges are those of the unstrained bulk crystals in HSE06, plus any spin–orbit shift from r²SCAN in VASP, lined up by the atoms' potentials in each slab's middle, and followed to the interface along any field there.", "check_against_measurements": {"summary": "The barriers were compared with published measurements on 249 pairs, whatever face was measured and with a pair's two barriers related by its measured gap, and were 0.45 eV off for electrons and 0.53 for holes (root mean square), with the largest misses on wide gaps. Their differences between two substrates under one metal beat predicting none, though for electrons only narrowly without the gaps of over 5 eV, but those between two metals on one substrate didn't: they were 0.44 eV off against 0.38, though 70% of those measured at 0.2 eV or more had the right sign. The works were compared with those of 62 pairs, mostly from liquid drops on ceramics or glass and then raised by 28% (the median by which the solid metals' calculated surface energies exceed their liquids' measured surface tensions), and were 0.76 J/m² too high on average, most of all on nitrides, SiC and diamond, and their differences were worse than predicting none (1.04 against 0.54 J/m²). The dipole is unchecked. Where two metals' barriers were calculated to differ by 0.65 eV or more, the measured difference was typically a third of that, so a ranking of metals is the calculation's, and may not hold in real contacts. The 25 electron barriers that were calculated at 0.6 eV or less, with 1.5 eV or more for holes, were 0.5 eV too low on average. About a fifth of the library was added after this comparison: most of its magnets, ordered alloys and semimetals, every crystal of over 24 atoms, and those with Pr, Nd or a noble gas. Eleven electron barriers with those metals, seven of them Cr's, were then 0.77 eV off, or 0.43 without Cr on BN, which was 2.2 eV too low. Three more were stopped unfinished.", "properties": {"electron barrier": {"bar": "missed, with an error in a change of substrate of 0.63 eV, against a bar of 0.40 and 1.31 for predicting no change", "least_change_taken_as_resolved": "0.65 eV"}, "hole barrier": {"bar": "missed, with an error in a change of substrate of 0.80 eV, against a bar of 0.40 and 1.71 for predicting no change", "least_change_taken_as_resolved": "0.8 eV"}}, "failed": {"a barrier's change between two metals on one substrate": "an error of 0.44 eV, against a bar of 0.40 and 0.38 for predicting no change", "work of separation": "an error in a change of 1.04 J/m², against a bar of 0.45 and 0.54 for predicting no change"}}, "known_limit": "Against measurements of liquid metals on crystals with a gap, this method's works of separation did worse than predicting no change. They are those of ideal, clean faces, and can be many times the measured ones, above all on diamond, SiC and nitrides. Our DFT code often warns that a k-mesh, which is shifted off Γ, lacks the crystal's symmetry. For 107 bulk crystals with that warning, the HSE06 gaps were within 0.1 eV of VASP's. Its effect on the slabs is untested.", "warnings": ["Nothing tests how far the two crystals would react in time, or whether this interface could be grown. Other faces, endings or oxygen contents can give very different values."], "caution": "Some of these results are doubtful; see the notes after them.", "substrate": {"formula": "AgAlS2", "space_group": "I-42d", "lattice_lengths_A": [5.707, 5.707, 10.278], "face": "(101)", "cells_in_the_ending": 1, "outer_planes_before_relaxing": "Ag, S at 0.6 Å, Ag at 1.2 Å, S at 2.1 Å", "on_the_relaxed_bare_face": "each element's outermost atom lies at a depth of 0.0 Å for S, 0.4 Å for Ag and 2.0 Å for Al", "hse06_gap_eV": 3.19, "r2scan_rvv10_gap_without_spin_orbit_coupling_eV": 2.51, "spin_orbit_coupling_included": true, "bare_ionisation_energy_eV": 6.63, "bare_electron_affinity_eV": 3.44}, "film": {"formula": "Zr3Al3C5", "space_group": "P6_3/mmc", "lattice_lengths_A": [3.344, 3.344, 27.586], "face": "(0001)", "cells_in_the_ending": 1, "outer_planes_before_relaxing": "Al, C at 0.7 Å, Zr at 2.3 Å", "on_the_relaxed_bare_face": "each element's outermost atom lies at a depth of 0.0 Å for Al, 0.6 Å for C and 2.3 Å for Zr", "note": "The lattice lengths are the unstrained crystal's, and the bare levels the strained film's.", "bare_work_function_eV": 3.38}, "fit": "11 cells of Zr₃Al₃C₅(0001) on 3 of AgAlS₂(101), with [1-100] along [010], in 100.6 Å² and 217 atoms; the film is strained by −1.5% and −4.1% in the plane and +1.7% along its normal", "values": {"electron_barrier_eV": 1.09, "hole_barrier_eV": 2.1, "work_of_separation_J_per_m2": 1.8, "shortest_distance_across_A": 2.29, "interface_dipole_eV": -1.15}, "standard_errors": {"work_of_separation_J_per_m2": 0.02, "electron_barrier_eV": 0.05, "hole_barrier_eV": 0.05, "interface_dipole_eV": 0.12, "shortest_distance_across_A": 0.01}, "definitions": {"electron_barrier_eV": "The substrate's conduction edge less the Fermi level.", "hole_barrier_eV": "The Fermi level less the substrate's valence edge.", "work_of_separation_J_per_m2": "The energy to part the interface into two relaxed slabs, with the film still strained.", "shortest_distance_across_A": "The shortest distance between an atom of the substrate and one of the film.", "interface_dipole_eV": "How far joining raises the film's levels against the substrate's, from where a common vacuum level puts them.", "standard_errors": "Rough allowances for tied endings, a field in a slab, charge in r²SCAN's bands or a semimetal's gap on the k-mesh. They aren't statistical, and leave out the method's own error."}, "search": ["the learned potential PET-MAD, with D3's dispersion, relaxed 64 placings of 4 pairs of endings, and has a work of separation of 1.69 J/m² for this one", "AgAlS₂ ends, before relaxing and in one cell of its face, in Ag, S at 0.6 Å, Ag at 1.2 Å, S at 2.1 Å", "Zr₃Al₃C₅ ends, before relaxing and in one cell of its face, in Al, C at 0.7 Å, Zr at 2.3 Å"], "other_endings": ["in the same DFT with AgAlS₂ ending in S, Al at 0.4 Å, S at 1.0 Å, Al at 1.7 Å, which ranks 0.04 J/m² behind: electron barrier 0.99 eV, hole barrier 2.21 eV, dipole −1.39 eV and work of separation 1.75 J/m², with a bare ionisation energy of 6.98 eV for AgAlS₂ and Al–S nearest across (its joined cell's furthest atom, of Al, moved 0.74 Å)", "in the same DFT with Zr₃Al₃C₅ ending in AlC, Al at 2.0 Å, C at 2.7 Å, which ranks 1.08 J/m² behind: electron barrier 1.64 eV, hole barrier 1.55 eV, dipole −0.99 eV and work of separation 0.74 J/m², with a bare work function of 4.09 eV for Zr₃Al₃C₅ and C–Ag nearest across (its joined cell's furthest atom, of Ag, moved 1.05 Å)", "another pair of endings ties with the first, in this ranking or in the potential's alone, so its values could have come first"], "bonding": "shortest distance across 2.29 Å (Al–S, the film's atom first); contacts within 1.17 times their covalent radii and 0.7 Å of both atoms' shortest: Al–S 3.0 per nm² at 2.29–2.38 Å, Al–Ag 10.9 per nm² at 2.57–2.90 Å", "structure": {"cell_A": [[5.708, 0.0, 0.0], [-2.854, 17.634, 0.0], [0.0, 0.0, 46.08]], "symbols": "S Al S Al S Ag S Ag S Al S Al S Ag S Ag S Al S Al S Ag S Ag S Al S Al S Ag S Ag S Al S Al S Ag S Ag S Al S Al S Ag S Ag S Al S Al S Ag S Ag S Al S Al S Ag S Ag S Al S Al S Ag S Ag S Al S Al S Ag S Ag S Al S Al S Ag S Ag S Al S Al S Ag S Ag Al C Al C Zr C Zr C Zr C Al Al C Al C Zr C Zr C Zr C Al Al C Al C Zr C Zr C Zr C Al Al C Al C Zr C Zr C Zr C Al Al C Al C Zr C Zr C Zr C Al Al C Al C Zr C Zr C Zr C Al Al C Al C Zr C Zr C Zr C Al Al C Al C Zr C Zr C Zr C Al Al C Al C Zr C Zr C Zr C Al Al C Al C Zr C Zr C Zr C Al Al C Al C Zr C Zr C Zr C Al", "substrate_atoms": 96, "positions_from_the_learned_potential_A": [[-1.49, 12.11, 6.6], [3.22, 13.73, 7.61], [-1.62, 15.73, 7.4], [2.83, 17.43, 8.15], [1.32, 13.36, 8.67], [-0.14, 15.34, 9.41], [1.69, 17.01, 10.08], [2.86, 12.95, 10.66], [-1.43, 14.89, 11.55], [2.85, 16.58, 11.95], [1.18, 12.52, 12.57], [-0.0, 14.34, 13.2], [1.43, 16.03, 13.6], [2.85, 12.09, 14.44], [-1.18, 13.91, 15.07], [2.85, 15.72, 15.69], [1.43, 11.78, 16.53], [0.0, 13.48, 16.94], [1.18, 15.29, 17.56], [0.0, 17.11, 18.19], [-1.43, 12.93, 18.59], [2.85, 14.86, 19.43], [-1.18, 16.68, 20.06], [0.03, 12.64, 20.63], [1.44, 14.55, 21.51], [0.01, 16.25, 21.9], [-1.63, 12.15, 22.49], [2.9, 13.96, 23.14], [-1.48, 15.76, 23.53], [-0.17, 11.8, 24.65], [1.64, 13.51, 24.93], [0.43, 15.86, 25.14], [4.21, 0.35, 6.6], [3.22, 1.97, 7.61], [4.09, 3.97, 7.4], [2.83, 5.67, 8.15], [1.32, 1.6, 8.67], [-0.14, 3.59, 9.41], [1.69, 5.25, 10.08], [2.86, 1.19, 10.66], [4.28, 3.14, 11.55], [2.85, 4.83, 11.95], [1.18, 0.77, 12.57], [0.0, 2.58, 13.2], [1.43, 4.28, 13.6], [2.85, 0.34, 14.44], [4.53, 2.15, 15.07], [2.85, 3.97, 15.69], [1.43, 0.03, 16.53], [0.0, 1.72, 16.94], [1.18, 3.54, 17.56], [-0.0, 5.35, 18.19], [4.28, 1.17, 18.59], [2.85, 3.11, 19.43], [4.53, 4.92, 20.06], [0.04, 0.9, 20.64], [1.42, 2.83, 21.56], [-0.03, 4.52, 21.96], [4.07, 0.44, 22.51], [2.81, 2.18, 23.2], [4.17, 3.98, 23.61], [2.46, 17.54, 24.71], [1.55, 1.54, 24.98], [0.29, 3.9, 25.35], [1.36, 6.23, 6.6], [0.36, 7.85, 7.61], [1.23, 9.85, 7.4], [-0.02, 11.55, 8.15], [4.17, 7.48, 8.67], [2.72, 9.46, 9.41], [-1.16, 11.13, 10.08], [0.01, 7.07, 10.66], [1.43, 9.01, 11.55], [0.0, 10.71, 11.95], [4.03, 6.64, 12.57], [2.85, 8.46, 13.2], [-1.43, 10.15, 13.6], [-0.0, 6.21, 14.44], [1.68, 8.03, 15.07], [-0.0, 9.85, 15.69], [4.28, 5.91, 16.53], [2.85, 7.6, 16.94], [4.03, 9.42, 17.56], [2.85, 11.23, 18.19], [1.43, 7.05, 18.59], [0.0, 8.99, 19.43], [1.68, 10.8, 20.06], [2.78, 6.7, 20.72], [4.28, 8.63, 21.52], [2.85, 10.33, 21.89], [1.19, 6.29, 22.67], [-0.04, 8.11, 23.23], [1.35, 9.88, 23.54], [2.43, 5.64, 25.01], [4.41, 7.74, 25.06], [3.32, 10.4, 25.07], [0.14, 0.65, 39.48], [1.12, 2.25, 39.23], [1.12, 2.26, 37.27], [0.16, 0.65, 36.37], [2.07, 0.65, 34.93], [1.11, 2.25, 33.65], [0.15, 0.65, 32.23], [2.05, 0.65, 30.82], [1.1, 2.26, 29.53], [0.16, 0.68, 27.99], [2.04, 0.74, 27.16], [0.14, 3.86, 39.48], [1.12, 5.46, 39.23], [1.12, 5.46, 37.27], [0.16, 3.86, 36.37], [2.07, 3.86, 34.93], [1.11, 5.46, 33.65], [0.16, 3.85, 32.24], [2.06, 3.85, 30.85], [1.1, 5.46, 29.56], [0.16, 3.86, 28.03], [2.09, 3.95, 27.21], [3.0, 2.25, 39.48], [3.97, 3.86, 39.23], [3.97, 3.86, 37.27], [3.01, 2.26, 36.37], [4.92, 2.25, 34.93], [3.96, 3.86, 33.65], [3.01, 2.25, 32.23], [4.91, 2.24, 30.84], [3.95, 3.86, 29.55], [3.03, 2.3, 27.93], [4.9, 2.25, 27.3], [0.14, 7.06, 39.48], [1.12, 8.67, 39.23], [1.12, 8.67, 37.27], [0.16, 7.06, 36.37], [2.07, 7.06, 34.93], [1.11, 8.67, 33.65], [0.16, 7.07, 32.24], [2.05, 7.06, 30.86], [1.08, 8.66, 29.54], [0.17, 7.04, 28.03], [2.04, 7.0, 27.26], [3.0, 5.46, 39.48], [3.97, 7.06, 39.23], [3.97, 7.07, 37.27], [3.01, 5.46, 36.37], [-0.78, 5.46, 34.93], [3.96, 7.06, 33.65], [3.01, 5.46, 32.25], [-0.79, 5.46, 30.86], [3.94, 7.06, 29.55], [3.06, 5.48, 28.09], [-0.78, 5.49, 27.26], [0.14, 10.27, 39.48], [1.12, 11.87, 39.23], [1.12, 11.88, 37.27], [0.16, 10.27, 36.37], [2.07, 10.27, 34.93], [1.11, 11.87, 33.65], [0.15, 10.28, 32.23], [2.04, 10.27, 30.83], [1.06, 11.87, 29.5], [0.14, 10.21, 27.94], [2.04, 10.25, 27.29], [3.0, 8.67, 39.48], [3.97, 10.27, 39.23], [3.97, 10.27, 37.27], [3.01, 8.67, 36.37], [-0.78, 8.67, 34.93], [3.96, 10.27, 33.65], [3.01, 8.67, 32.24], [-0.8, 8.67, 30.84], [3.93, 10.27, 29.52], [2.99, 8.63, 27.97], [-0.82, 8.59, 27.19], [0.14, 13.48, 39.48], [1.12, 15.08, 39.23], [1.12, 15.08, 37.27], [0.16, 13.48, 36.37], [2.07, 13.48, 34.93], [1.11, 15.08, 33.65], [0.15, 13.48, 32.22], [2.03, 13.48, 30.81], [1.08, 15.09, 29.5], [0.11, 13.45, 27.94], [2.02, 13.47, 27.18], [3.0, 11.87, 39.48], [-1.73, 13.47, 39.23], [-1.74, 13.48, 37.27], [3.01, 11.87, 36.37], [-0.78, 11.87, 34.93], [-1.75, 13.48, 33.65], [3.0, 11.88, 32.22], [-0.82, 11.87, 30.83], [-1.78, 13.45, 29.5], [2.96, 11.87, 28.02], [-0.88, 11.78, 27.11], [0.14, 16.68, 39.48], [3.97, 0.65, 39.23], [3.97, 0.65, 37.27], [0.16, 16.68, 36.37], [2.07, 16.68, 34.93], [3.96, 0.65, 33.65], [0.15, 16.68, 32.22], [2.04, 16.68, 30.82], [3.94, 0.65, 29.51], [0.1, 16.72, 27.94], [2.03, 16.72, 27.11], [3.0, 15.08, 39.48], [-1.73, 16.68, 39.23], [-1.74, 16.68, 37.27], [3.01, 15.08, 36.37], [-0.78, 15.08, 34.93], [-1.75, 16.68, 33.65], [3.0, 15.08, 32.22], [-0.81, 15.08, 30.82], [-1.79, 16.69, 29.5], [2.98, 15.08, 27.92], [-0.85, 15.07, 27.3]], "relaxed_positions_A": [[-1.49, 12.11, 6.6], [3.22, 13.73, 7.61], [-1.62, 15.73, 7.4], [2.83, 17.43, 8.15], [1.32, 13.36, 8.67], [-0.14, 15.34, 9.41], [1.69, 17.01, 10.08], [2.86, 12.95, 10.66], [-1.43, 14.89, 11.55], [2.85, 16.58, 11.95], [1.18, 12.52, 12.57], [0.0, 14.34, 13.2], [1.43, 16.03, 13.6], [2.85, 12.09, 14.44], [-1.18, 13.91, 15.07], [2.85, 15.72, 15.69], [1.43, 11.78, 16.53], [0.0, 13.48, 16.94], [1.18, 15.29, 17.56], [0.0, 17.11, 18.19], [-1.43, 12.93, 18.59], [2.85, 14.86, 19.43], [-1.18, 16.68, 20.06], [0.03, 12.64, 20.65], [1.45, 14.56, 21.52], [0.02, 16.26, 21.92], [-1.65, 12.16, 22.49], [2.89, 13.97, 23.15], [-1.47, 15.75, 23.55], [-0.17, 11.84, 24.66], [1.63, 13.54, 24.95], [0.43, 15.91, 25.17], [4.21, 0.35, 6.6], [3.22, 1.97, 7.61], [4.09, 3.97, 7.4], [2.83, 5.67, 8.15], [1.32, 1.6, 8.67], [-0.14, 3.59, 9.41], [1.69, 5.25, 10.08], [2.86, 1.19, 10.66], [4.28, 3.14, 11.55], [2.85, 4.83, 11.95], [1.18, 0.77, 12.57], [0.0, 2.58, 13.2], [1.43, 4.28, 13.6], [2.85, 0.34, 14.44], [4.53, 2.15, 15.07], [2.85, 3.97, 15.69], [1.43, 0.03, 16.53], [0.0, 1.72, 16.94], [1.18, 3.54, 17.56], [0.0, 5.35, 18.19], [4.28, 1.17, 18.59], [2.85, 3.11, 19.43], [4.53, 4.92, 20.06], [0.07, 0.92, 20.64], [1.43, 2.84, 21.57], [-0.03, 4.52, 21.97], [4.07, 0.46, 22.49], [2.82, 2.18, 23.22], [4.19, 3.98, 23.63], [2.47, 17.57, 24.7], [1.56, 1.55, 24.99], [0.3, 3.88, 25.37], [1.36, 6.23, 6.6], [0.36, 7.85, 7.61], [1.23, 9.85, 7.4], [-0.02, 11.55, 8.15], [4.17, 7.48, 8.67], [2.72, 9.46, 9.41], [-1.16, 11.13, 10.08], [0.01, 7.07, 10.66], [1.43, 9.01, 11.55], [0.0, 10.71, 11.95], [4.03, 6.64, 12.57], [2.85, 8.46, 13.2], [-1.43, 10.15, 13.6], [0.0, 6.21, 14.44], [1.68, 8.03, 15.07], [0.0, 9.85, 15.69], [4.28, 5.91, 16.53], [2.85, 7.6, 16.94], [4.03, 9.42, 17.56], [2.85, 11.23, 18.19], [1.43, 7.05, 18.59], [0.0, 8.99, 19.43], [1.68, 10.8, 20.06], [2.8, 6.71, 20.72], [4.28, 8.64, 21.52], [2.84, 10.33, 21.91], [1.19, 6.3, 22.65], [-0.04, 8.1, 23.23], [1.35, 9.88, 23.56], [2.47, 5.64, 24.98], [4.41, 7.73, 25.06], [3.35, 10.4, 25.06], [0.14, 0.65, 39.48], [1.12, 2.25, 39.23], [1.11, 2.25, 37.27], [0.16, 0.65, 36.37], [2.06, 0.65, 34.93], [1.1, 2.25, 33.65], [0.15, 0.65, 32.24], [2.05, 0.65, 30.83], [1.1, 2.25, 29.54], [0.17, 0.67, 28.04], [2.04, 0.73, 27.17], [0.14, 3.85, 39.48], [1.12, 5.46, 39.23], [1.11, 5.46, 37.27], [0.16, 3.86, 36.37], [2.06, 3.85, 34.93], [1.1, 5.46, 33.65], [0.16, 3.85, 32.24], [2.07, 3.85, 30.85], [1.12, 5.46, 29.57], [0.17, 3.86, 27.96], [2.13, 3.95, 27.21], [2.99, 2.25, 39.48], [3.97, 3.85, 39.23], [3.97, 3.86, 37.27], [3.01, 2.25, 36.37], [4.92, 2.25, 34.93], [3.96, 3.85, 33.65], [3.01, 2.24, 32.24], [4.92, 2.24, 30.85], [3.95, 3.86, 29.58], [3.03, 2.3, 27.96], [4.9, 2.23, 27.29], [0.14, 7.06, 39.48], [1.12, 8.66, 39.23], [1.11, 8.67, 37.27], [0.16, 7.06, 36.37], [2.06, 7.06, 34.93], [1.1, 8.66, 33.65], [0.16, 7.06, 32.25], [2.06, 7.06, 30.86], [1.08, 8.66, 29.56], [0.18, 7.05, 28.05], [2.04, 6.99, 27.26], [2.99, 5.46, 39.48], [3.97, 7.06, 39.23], [3.97, 7.06, 37.27], [3.01, 5.46, 36.37], [-0.79, 5.46, 34.93], [3.96, 7.06, 33.65], [3.01, 5.46, 32.26], [-0.79, 5.46, 30.86], [3.95, 7.06, 29.56], [3.07, 5.47, 28.12], [-0.78, 5.5, 27.28], [0.14, 10.27, 39.48], [1.12, 11.87, 39.23], [1.11, 11.87, 37.27], [0.16, 10.27, 36.37], [2.06, 10.27, 34.93], [1.1, 11.87, 33.65], [0.15, 10.27, 32.24], [2.05, 10.27, 30.84], [1.07, 11.87, 29.51], [0.14, 10.21, 27.96], [2.05, 10.26, 27.29], [2.99, 8.66, 39.48], [3.97, 10.27, 39.23], [3.97, 10.27, 37.27], [3.01, 8.66, 36.37], [-0.79, 8.66, 34.93], [3.96, 10.27, 33.65], [3.01, 8.67, 32.24], [-0.8, 8.67, 30.85], [3.94, 10.27, 29.53], [2.99, 8.63, 27.97], [-0.82, 8.61, 27.19], [0.14, 13.47, 39.48], [1.12, 15.07, 39.23], [1.11, 15.08, 37.27], [0.16, 13.47, 36.37], [2.06, 13.47, 34.93], [1.1, 15.08, 33.65], [0.15, 13.48, 32.23], [2.03, 13.48, 30.83], [1.08, 15.08, 29.51], [0.12, 13.45, 27.98], [2.02, 13.47, 27.21], [2.99, 11.87, 39.48], [-1.74, 13.47, 39.23], [-1.74, 13.48, 37.27], [3.01, 11.87, 36.37], [-0.79, 11.87, 34.93], [-1.75, 13.47, 33.65], [3.0, 11.87, 32.24], [-0.82, 11.87, 30.83], [-1.78, 13.46, 29.52], [2.96, 11.87, 28.05], [-0.88, 11.79, 27.13], [0.14, 16.68, 39.48], [3.97, 0.65, 39.23], [3.97, 0.65, 37.27], [0.16, 16.68, 36.37], [2.06, 16.68, 34.93], [3.96, 0.65, 33.65], [0.15, 16.68, 32.23], [2.04, 16.68, 30.82], [3.95, 0.64, 29.52], [0.11, 16.71, 27.94], [2.06, 16.72, 27.12], [2.99, 15.08, 39.48], [-1.74, 16.68, 39.23], [-1.74, 16.68, 37.27], [3.01, 15.08, 36.37], [-0.79, 15.08, 34.93], [-1.75, 16.68, 33.65], [3.0, 15.07, 32.23], [-0.81, 15.08, 30.83], [-1.78, 16.69, 29.52], [2.99, 15.08, 27.95], [-0.84, 15.06, 27.3]], "largest_force_eV_per_A": 0.028}, "notes_on_the_results": {"warnings": ["Zr₃Al₃C₅ has few states at its Fermi level, which its faces, strain or doping can therefore move, and it's calculated without spin–orbit coupling."]}, "run_times": ["structure search with the learned potential PET-MAD and D3 (217 atoms): 603 s on 16 vCPUs (AMD EPYC).", "r²SCAN+rVV10 potentials and edges of a bulk crystal in our DFT code (8 atoms): 5 s on 16 vCPUs (AMD EPYC).", "HSE06 band edges of a bulk crystal in our DFT code (8 atoms): 9 s on 16 vCPUs (AMD EPYC).", "r²SCAN+rVV10 relaxation of a slab in our DFT code, 7 runs (96 to 217 atoms): 162 to 1,302 s each on 16 vCPUs (Intel Xeon).", "r²SCAN+rVV10 single point of a slab in our DFT code, 3 runs (217 atoms): 832 to 1,256 s each on 60 vCPUs (Intel Xeon).", "r²SCAN+rVV10 single point of a slab in our DFT code, 4 runs (96 to 121 atoms): 242 to 428 s each on 16 vCPUs (Intel Xeon)."]}